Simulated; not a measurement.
{"formula": "BaAgSi", "space_group": "P2_13", "property": "orbital make-up of the electronic states", "method": {"name": "r²SCAN, with Löwdin's projections of the states", "program": "our DFT code", "known_error": "In our tests on 61 crystals, our DFT code and VASP agreed within 0.05 eV on a centre and 1 point on a share nine times in ten, but another choice of orbitals often changes a share by 10 to 60% of itself, and typically moves a centre by 0.1 eV, or by 0.3 for an early metal's d and 0.7 for a metal's p."}, "notes": ["Our DFT code projects the states on free atoms' orbitals, made orthogonal by Löwdin's method, and our own script averages over energy, so counts and shares are approximate.", "A shell's centre is the mean energy of the middle 80% of its filled states, over all its element's atoms, and its marks are the means around their 10% and 90% points. Its count includes its share of the bonds, so a formally empty shell has one too.", "Energies are from the Fermi level, and states are counted down to −12 eV, or −17 for Ba 5p and Si 3p. A shell may have gaps between its marks, so its centre is a mean and needn't be a level. Weight in a distant band can pull a mark far out, and the centre too.", "Densities of states are of both spins, and are converged to about 5%, except beside narrow peaks and in dips. Those at the Fermi level are averaged over about 0.1 eV, so beside a steep edge they take in its tail.", "The rest of the states lies in shells that aren't named, such as most elements' outer s, or in no orbital, as between the atoms. Most metals' empty p shells aren't projected on, so their neighbours' counts and shares take in part of that weight.", "The empty d shell of Ba is projected on for the shares, and not for the counts.", "The d shell of Ba is wide enough to take in part of the neighbours' states, so its weight at the Fermi level can be too high.", "These states are calculated without spin–orbit coupling, which would split Ba 5p."], "values": {"filled_shells": {"Ba 5p": {"electrons_per_atom": 6.0, "centre_eV": -13.74, "lower_mark_eV": -14.0, "upper_mark_eV": -13.4}, "Ag 4d": {"electrons_per_atom": 9.8, "centre_eV": -5.26, "lower_mark_eV": -5.9, "upper_mark_eV": -4.5}, "Si 3p": {"electrons_per_atom": 3.7, "centre_eV": -1.87, "lower_mark_eV": -5.3, "upper_mark_eV": -0.3}}, "states_at_the_fermi_level_per_eV_per_atom": 0.36, "mean_states_per_eV_per_atom_in_ranges_from_the_fermi_level": {"−1.5 to 0 eV": 0.57, "−0.3 to 0 eV": 0.77, "0 to 0.3 eV": 0.31, "0 to 1.5 eV": 0.41}, "shares_at_the_fermi_level_percent": {"Si 3p": 50, "Ba 5d": 33, "Ag 4d": 7, "the rest": 10}, "states_at_the_fermi_level_per_eV_per_atom_of_its_element": {"Ba 5d": 0.36, "Ag 4d": 0.074, "Si 3p": 0.54}}, "structure": {"cell": {"a": 6.908}, "sites": [["Ba", "4a", 0.1097, 0.1097, 0.1097], ["Ag", "4a", 0.401, 0.401, 0.401], ["Si", "4a", 0.8283, 0.8283, 0.8283]], "relaxed_in": "r²SCAN", "starting_structure": "a guess, made by putting other elements into a known structure and scaling its cell"}, "ground_state": {"method": "r²SCAN", "program": "our DFT code", "energy_above_hull_meV_per_atom": 90, "magnetic_order": "none"}, "notes_on_the_results": {"notes": ["Within 1.5 eV of the Fermi level the density of states, per eV and atom and averaged over about 0.1 eV, is highest (0.95) at the upper end of that range. Unaveraged, it is under 0.002, as in a gap or a very light band, from about +0.85 to +1.05 eV."]}, "run_times": {"this_property": ["Our DFT code, r²SCAN single point with density of states, 2 runs (12 atoms, 5×5×5 k-mesh, 10×10×10 k-mesh for the density of states): 29 to 34 s each on 16 vCPUs (AMD EPYC).", "Of these, the runs added for the analysis of the shells (methods run: r²SCAN) used 9.1 vCPU-minutes.", "Of these, the runs added for the analysis of the Fermi level (methods run: r²SCAN) used 7.7 vCPU-minutes.", "A calculation may also rest on runs that weren't added for it."]}}